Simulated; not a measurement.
{"formula": "CaMnCuAs2", "space_group": "I-4m2", "property": "plasma frequency and Fermi velocity", "method": {"name": "r²SCAN", "program": "The DFT code and BoltzTraP2 26.3.1", "known_error": "In our tests on 28 metals, its plasma frequencies missed the measured ones by 13% in the median and were mostly too high, most of all in the magnets Fe and FeSn, at 1.7 and 2.6 times the measured."}, "notes": ["BoltzTraP2 interpolated the bands from 525 irreducible k-points. The sums over the Fermi surface are at 300 K, without spin–orbit coupling. The plasma frequency is Drude's, unscreened. All electrons are taken to have one mean free path λ, which isn't calculated. Correlations that make electrons heavier are left out.", "These are the figures of the magnetic order that is given, and can change much with that order.", "The remaining notes are on the crystal's structure and ground state.", "r²SCAN can give a metal moments that are too large, or that the real one lacks, and can choose the wrong order."], "structure": {"cell": {"a": 3.969, "c": 12.193}, "sites": [["Ca", "2a", 0, 0, 0], ["Mn", "2c", 0, 0.5, 0.25], ["Cu", "2d", 0, 0.5, 0.75], ["As", "4e", 0, 0, 0.3723]], "relaxed_in": "r²SCAN", "starting_structure": "a guess, made by putting other elements into a known structure and scaling its cell"}, "values": {"plasma_frequency_eV": 3.51, "rms_fermi_velocity_1e5_m_per_s": 6.61, "resistivity_times_mean_free_path_1e-16_ohm_m2": 27.1, "lowest_plasma_frequency_eV": 3.48, "highest_plasma_frequency_eV": 3.56, "resistivity_times_mean_free_path_along_best_axis_1e-16_ohm_m2": 27.0, "resistivity_times_mean_free_path_along_worst_axis_1e-16_ohm_m2": 27.4, "spin_polarisation_of_current_percent": 100}, "ground_state": {"method": "r²SCAN", "program": "dft", "energy_above_hull_meV_per_atom": 62, "magnetic_order": "ferromagnetic"}, "notes_on_the_results": {"notes": ["The plasma frequency is 3.48 eV in the ab plane and 3.56 along c, with a root mean square of 3.51.", "The resistivity times λ is 27.0 × 10⁻¹⁶ Ω m² in the ab plane and 27.4 along c, with a harmonic mean of 27.1.", "The mean plasma frequency is 3.51 eV for the majority spin and 0.02 eV for the minority spin, which add in squares. In these sums the two spins have 0.21 and 0.00 states per eV and atom. With one relaxation time, the current's spin polarisation is 100%, in favour of the majority spin."]}, "run_times": {"this_property": ["r²SCAN single point with band energies (5 atoms, 972 k-points, bands at 87 k-points, spin-polarised): 27 s on 4 vCPUs (AMD EPYC).", "r²SCAN single point with band energies, 4 runs (5 atoms, 972 k-points, spin-polarised): from 17 s (bands at 210 k-points) to 24 s (bands at 320 k-points) on 16 vCPUs (AMD EPYC), summing to 84 s.", "BoltzTraP2, band interpolation and Boltzmann transport, 3 runs (5 atoms, 5 bands): from 10 s (87 irreducible k-points) to 10 s (525 irreducible k-points) on 4 vCPUs (Intel Xeon), summing to 30 s.", "Together these used 26 vCPU-minutes."]}}